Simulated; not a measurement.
{"formula": "RaZr(PO4)2", "space_group": "C2/m", "property": "effective masses", "method": {"name": "r²SCAN without spin–orbit coupling or phonons, as the bare bands' conductivity masses, averaged over each edge's carriers at 300 K", "program": "The DFT code and BoltzTraP2 26.3.1"}, "notes": ["A carrier's mass is the harmonic mean over directions.", "The distance to the next band is the least at one k-point, among the states within 0.1 eV of the edge.", "Coordinates of k are in the reciprocal axes of the conventional cell.", "The remaining notes are on the crystal's structure and ground state.", "Nearly all the compounds of Ra from which the hull is built are copies of like elements' compounds, so a missing competing phase is likelier than usual.", "The gap in r²SCAN is typically 20 to 30% too narrow, by our tests."], "caution": "Some of these results are doubtful; see the notes after them.", "values": {"electron_mass_mₑ": 2.0, "electron_masses_by_direction_mₑ": {"along b": 0.91, "at 10° from the normal to the ab plane": 3.6, "at 10° from a": 6.3}, "electron_density_of_states_mass_mₑ": 2.2, "effective_density_of_conduction_states_at_300_K_per_cm3": 8.3e+19, "conduction_bottom_at": "Γ", "distance_to_the_next_conduction_band_eV": 0.33, "hole_mass_mₑ": 3.3, "hole_masses_by_direction_mₑ": {"along b": 1.8, "at 10° from [10−1]": 3.2, "at 6° from [101]": 22}, "hole_density_of_states_mass_mₑ": 5.5, "effective_density_of_valence_states_at_300_K_per_cm3": 3.2e+20, "valence_top_at": "zone-boundary point k = (0, 0, 0.5)", "distance_to_the_next_valence_band_eV": 0.0}, "structure": {"cell": {"a": 8.705, "b": 5.34, "c": 8.073, "beta": 93.33}, "sites": [["Ra", "2a", 0, 0, 0], ["Zr", "2c", 0, 0, 0.5], ["P", "4i", 0.3611, 0, 0.7171], ["O", "4i", 0.2231, 0, 0.59], ["O", "4i", 0.3166, 0, 0.8955], ["O", "8j", 0.0406, 0.2652, 0.316]], "relaxed_in": "r²SCAN", "starting_structure": "a guess, made by putting other elements into another crystal's structure, with its cell estimated from like compounds, by learned potentials and a fit to DFT's volumes"}, "ground_state": {"method": "r²SCAN", "program": "dft", "energy_above_hull_meV_per_atom": 0, "magnetic_order": "none"}, "notes_on_the_results": {"on_the_method": {"known_error": "We have no test on bands as narrow as its holes', whose masses depend strongly on the functional, and whose real carriers often hop as small polarons, while in our tests the electrons' masses of 12 semiconductors were 8% off HSE06's."}}, "run_times": {"this_property": ["r²SCAN single point with band energies (12 atoms, 48 k-points, bands at 82 k-points): 34 s on 4 vCPUs (Intel Xeon).", "r²SCAN single point with band energies, 4 runs (12 atoms, 48 k-points): from 10 s (bands at 320 k-points) to 34 s (bands at 284 k-points) on 16 vCPUs, summing to 75 s.", "BoltzTraP2, band interpolation and Boltzmann transport (12 atoms, 7 bands, 583 irreducible k-points): 11 s on 4 vCPUs (Intel Xeon).", "Together these used 23 vCPU-minutes."]}}